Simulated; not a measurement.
{"formula": "K2LiLuSb2", "space_group": "Ibam", "property": "orbital make-up of the electronic states", "method": {"name": "r²SCAN+rVV10, with Löwdin's projections of the states", "program": "our DFT code", "known_error": "In our tests on 61 crystals, our DFT code and VASP agreed within 0.05 eV on a centre and 1 point on a share nine times in ten, but another choice of orbitals often changes a share by 10 to 60% of itself, and typically moves a centre by 0.1 eV, or by 0.3 for an early metal's d and 0.7 for a metal's p."}, "notes": ["Our DFT code projects the states on free atoms' orbitals, made orthogonal by Löwdin's method, and our own script averages over energy, so counts and shares are approximate.", "A shell's centre is the mean energy of the middle 80% of its filled states, over all its element's atoms, and its marks are the means around their 10% and 90% points. Its count includes its share of the bonds, so a formally empty shell has one too.", "Energies are from the valence-band top, and states are counted down to −12 eV, or −17 for K 3p, Lu 5d, Sb 5s and Sb 5p. A shell may have gaps between its marks, so its centre is a mean and needn't be a level. Weight in a distant band can pull a mark far out, and the centre too.", "The shares of the highest filled and the lowest empty state are means over any states that are degenerate with them. Those within 0.3 eV can differ, since a flatter band nearby can outweigh that state.", "The rest of the states lies in shells that aren't named, such as most elements' outer s, or in no orbital, as between the atoms. Most metals' empty p shells aren't projected on, so their neighbours' counts and shares take in part of that weight.", "The d shell of Lu is wide enough to take in part of the neighbours' states, so its weight in the filled states can be too high.", "r²SCAN puts Lu's filled 4f levels too high, so their centre is too shallow.", "These states are calculated without spin–orbit coupling, which would split Lu 4f and Sb 5p.", "The remaining notes are on the crystal's structure and ground state.", "The gap in r²SCAN+rVV10 is typically 20 to 30% too narrow, by our tests."], "values": {"filled_shells": {"K 3p": {"electrons_per_atom": 6.0, "centre_eV": -14.59, "lower_mark_eV": -14.6, "upper_mark_eV": -14.5}, "Lu 5d": {"electrons_per_atom": 2.0, "centre_eV": null, "lower_mark_eV": null, "upper_mark_eV": -0.7}, "Lu 4f": {"electrons_per_atom": 14.0, "centre_eV": -4.85, "lower_mark_eV": -4.9, "upper_mark_eV": -4.8}, "Sb 5s": {"electrons_per_atom": 1.6, "centre_eV": -8.22, "lower_mark_eV": -8.6, "upper_mark_eV": -7.2}, "Sb 5p": {"electrons_per_atom": 4.4, "centre_eV": -1.27, "lower_mark_eV": -2.5, "upper_mark_eV": -0.6}}, "shares_within_0.3_eV_of_the_valence_band_top_percent": {"Sb 5p": 90, "Lu 5d": 4, "the rest": 5}, "shares_within_0.3_eV_of_the_conduction_band_bottom_percent": {"Lu 5d": 70, "Sb 5p": 8, "Sb 5s": 1, "the rest": 21}, "shares_of_the_highest_filled_state_percent": {"Sb 5p": 95, "the rest": 4}, "shares_of_the_lowest_empty_state_percent": {"Lu 5d": 68, "Sb 5p": 8, "Sb 5s": 2, "the rest": 21}}, "structure": {"cell": {"a": 7.036, "b": 15.982, "c": 7.116}, "sites": [["K", "8j", 0.2201, 0.1769, 0], ["Li", "4a", 0, 0, 0.25], ["Lu", "4b", 0.5, 0, 0.25], ["Sb", "8j", 0.2452, 0.4006, 0]], "relaxed_in": "r²SCAN+rVV10", "starting_structure": "a guess, made by putting other elements into another crystal's structure, and relaxing or resizing it with learned potentials"}, "ground_state": {"method": "r²SCAN+rVV10", "program": "our DFT code", "energy_above_hull_meV_per_atom": 11, "magnetic_order": "none"}, "notes_on_the_results": {"notes": ["Part of Lu 5d lies far down, among the s bands, which pull its lower mark down to −7.3 eV, and can pull its centre too, which comes out at −1.89 eV, so neither is given as a value.", "The highest energy at which K 3p holds most of the states is −14.49 eV, and the next band begins 5.60 eV above that.", "The remaining notes are on the crystal's structure and ground state.", "The crystal lies 11 meV per atom above another structure of this formula, one from our own calculations in space group P-4m2."]}, "run_times": {"this_property": ["Our DFT code, r²SCAN+rVV10 single point with density of states (12 atoms, 4×4×4 k-mesh, 9×9×9 k-mesh for the density of states): 27 s on 16 vCPUs (AMD EPYC)."]}}